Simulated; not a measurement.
{"material": "I4₁/amd Sn(101) on P-6m2 InSe(0001)", "family": "metals on semiconductors and insulators", "design": {"substrate": "InSe P-6m2", "film": "Sn", "fit": 1}, "method": "One abrupt interface between two stoichiometric slabs in vacuum, at 0 K, with the film strained to the substrate. Indices are on the axes of each space group's standard setting. Each crystal was relaxed beforehand in r²SCAN+rVV10 in VASP. The learned potential PET-MAD ranked its faces and endings, and with D3 chose the arrangement, and but for magnetic metals and some other magnets set the film's thinning and inner displacements and each slab's far face, which DFT holds as they are. r²SCAN+rVV10 in our DFT code (PAW, 480 eV, dipole correction) relaxed up to 6 Å on each side of the interface, and the same atoms of each slab alone, for up to three pairs of endings. The values are those of the pair with the highest work of separation less the cost of its two cuts, which is the potential's less what the bare slabs gain in DFT. Band edges are those of the unstrained bulk crystals in HSE06, plus any spin–orbit shift from r²SCAN in VASP, lined up by the atoms' potentials in each slab's middle, and followed to the interface along any field there.", "check_against_measurements": {"summary": "The barriers were compared with published measurements on 249 pairs, whatever face was measured and with a pair's two barriers related by its measured gap, and were 0.45 eV off for electrons and 0.53 for holes (root mean square), with the largest misses on wide gaps. Their differences between two substrates under one metal beat predicting none, though for electrons only narrowly without the gaps of over 5 eV, but those between two metals on one substrate didn't: they were 0.44 eV off against 0.38, though 70% of those measured at 0.2 eV or more had the right sign. The works were compared with those of 62 pairs, mostly from liquid drops on ceramics or glass and then raised by 28% (the median by which the solid metals' calculated surface energies exceed their liquids' measured surface tensions), and were 0.76 J/m² too high on average, most of all on nitrides, SiC and diamond, and their differences were worse than predicting none (1.04 against 0.54 J/m²). The dipole is unchecked. Where two metals' barriers were calculated to differ by 0.65 eV or more, the measured difference was typically a third of that, so a ranking of metals is the calculation's, and may not hold in real contacts. The 25 electron barriers that were calculated at 0.6 eV or less, with 1.5 eV or more for holes, were 0.5 eV too low on average. About a fifth of the library was added after this comparison: most of its magnets, ordered alloys and semimetals, every crystal of over 24 atoms, and those with Pr, Nd or a noble gas. Eleven electron barriers with those metals, seven of them Cr's, were then 0.77 eV off, or 0.43 without Cr on BN, which was 2.2 eV too low. Three more were stopped unfinished.", "properties": {"electron barrier": {"bar": "missed, with an error in a change of substrate of 0.63 eV, against a bar of 0.40 and 1.31 for predicting no change", "least_change_taken_as_resolved": "0.65 eV"}, "hole barrier": {"bar": "missed, with an error in a change of substrate of 0.80 eV, against a bar of 0.40 and 1.71 for predicting no change", "least_change_taken_as_resolved": "0.8 eV"}}, "failed": {"a barrier's change between two metals on one substrate": "an error of 0.44 eV, against a bar of 0.40 and 0.38 for predicting no change", "work of separation": "an error in a change of 1.04 J/m², against a bar of 0.45 and 0.54 for predicting no change"}}, "known_limit": "Against measurements of liquid metals on crystals with a gap, this method's works of separation did worse than predicting no change. They are those of ideal, clean faces, and can be many times the measured ones, above all on diamond, SiC and nitrides.", "warnings": ["Nothing tests how far the two crystals would react in time, or whether this interface could be grown. Other faces, endings or oxygen contents can give very different values."], "caution": "Some of these results are doubtful; see the notes after them.", "substrate": {"formula": "InSe", "space_group": "P-6m2", "lattice_lengths_A": [4.026, 4.026, 16.891], "face": "(0001)", "cells_in_the_ending": 1, "outer_planes_before_relaxing": "Se, In at 1.3 Å", "on_the_relaxed_bare_face": "each element's outermost atom lies at a depth of 0.0 Å for Se and 1.3 Å for In", "hse06_gap_eV": 1.1, "r2scan_rvv10_gap_without_spin_orbit_coupling_eV": 0.79, "spin_orbit_coupling_included": true, "bare_ionisation_energy_eV": 5.66, "bare_electron_affinity_eV": 4.56}, "film": {"formula": "Sn", "space_group": "I4_1/amd", "lattice_lengths_A": [5.836, 5.836, 3.185], "face": "(101)", "cells_in_the_ending": 1, "outer_planes_before_relaxing": "Sn, Sn at 0.7 Å, Sn at 2.8 Å", "note": "The lattice lengths are the unstrained crystal's, and the bare levels the strained film's.", "bare_work_function_eV": 4.16}, "fit": "4 cells of Sn(101) on 6 of InSe(0001), with [10-1] along [1-100], in 84.2 Å² and 136 atoms; the film is strained by +4.9% and +3.5% in the plane and −3.8% along its normal", "values": {"electron_barrier_eV": -0.14, "hole_barrier_eV": 1.24, "work_of_separation_J_per_m2": 0.33, "shortest_distance_across_A": 3.37, "interface_dipole_eV": -0.26}, "standard_errors": {"electron_barrier_eV": 0.2, "hole_barrier_eV": 0.2, "interface_dipole_eV": 0.2}, "definitions": {"electron_barrier_eV": "The substrate's conduction edge less the Fermi level.", "hole_barrier_eV": "The Fermi level less the substrate's valence edge.", "work_of_separation_J_per_m2": "The energy to part the interface into two relaxed slabs, with the film still strained.", "shortest_distance_across_A": "The shortest distance between an atom of the substrate and one of the film.", "interface_dipole_eV": "How far joining raises the film's levels against the substrate's, from where a common vacuum level puts them.", "standard_errors": "Rough allowances for tied endings, a field in a slab, charge in r²SCAN's bands or a semimetal's gap on the k-mesh. They aren't statistical, and leave out the method's own error."}, "search": ["the learned potential PET-MAD, with D3's dispersion, relaxed 32 placings, and has a work of separation of 0.33 J/m² for this one", "InSe ends, before relaxing and in one cell of its face, in Se, In at 1.3 Å", "Sn ends, before relaxing and in one cell of its face, in Sn, Sn at 0.7 Å, Sn at 2.8 Å"], "other_endings": [], "bonding": "shortest distance across 3.37 Å (Sn–Se, the film's atom first); contacts within 1.17 times their covalent radii and 0.7 Å of both atoms' shortest: none", "structure": {"cell_A": [[0.0, 6.973, 0.0], [-12.078, 0.0, 0.0], [0.0, 0.0, 57.6]], "symbols": "Se In In Se Se In In Se Se In In Se Se In In Se Se In In Se Se In In Se Se In In Se Se In In Se Se In In Se Se In In Se Se In In Se Se In In Se Se In In Se Se In In Se Se In In Se Se In In Se Se In In Se Se In In Se Se In In Se Se In In Se Se In In Se Se In In Se Se In In Se Se In In Se Sn Sn Sn Sn Sn Sn Sn Sn Sn Sn Sn Sn Sn Sn Sn Sn Sn Sn Sn Sn Sn Sn Sn Sn Sn Sn Sn Sn Sn Sn Sn Sn Sn Sn Sn Sn Sn Sn Sn Sn", "substrate_atoms": 96, "positions_from_the_learned_potential_A": [[-8.05, 0.01, 6.56], [-8.05, 2.33, 7.83], [-8.05, 2.32, 10.62], [-8.05, 0.0, 11.88], [-6.04, 1.16, 15.01], [-8.05, 0.0, 16.27], [-8.05, 0.0, 19.06], [-6.04, 1.16, 20.33], [-8.05, 0.0, 23.45], [-8.05, 2.32, 24.72], [-8.05, 2.32, 27.51], [-8.05, 0.0, 28.78], [-6.04, 1.16, 31.9], [-8.05, 0.0, 33.15], [-8.07, 6.96, 35.94], [-6.03, 1.15, 37.22], [-10.06, 3.49, 6.56], [-10.06, 5.82, 7.83], [-10.06, 5.81, 10.62], [-10.06, 3.49, 11.88], [-8.05, 4.65, 15.01], [-10.06, 3.49, 16.27], [-10.06, 3.49, 19.06], [-8.05, 4.65, 20.33], [-10.06, 3.49, 23.45], [-10.06, 5.81, 24.72], [-10.06, 5.81, 27.51], [-10.06, 3.49, 28.78], [-8.05, 4.65, 31.9], [-10.07, 3.49, 33.16], [-10.08, 3.46, 35.97], [-8.04, 4.64, 37.24], [-4.02, 0.01, 6.56], [-4.02, 2.33, 7.83], [-4.03, 2.32, 10.62], [-4.03, 0.0, 11.88], [-2.01, 1.16, 15.01], [-4.03, 0.0, 16.27], [-4.03, 0.0, 19.06], [-2.01, 1.16, 20.33], [-4.03, 0.0, 23.45], [-4.03, 2.32, 24.72], [-4.03, 2.32, 27.51], [-4.03, 0.0, 28.78], [-2.01, 1.16, 31.9], [-4.02, 0.0, 33.14], [-4.0, 6.96, 35.94], [-2.02, 1.14, 37.28], [-6.03, 3.49, 6.56], [-6.03, 5.82, 7.83], [-6.04, 5.81, 10.62], [-6.04, 3.49, 11.88], [-4.03, 4.65, 15.01], [-6.04, 3.49, 16.27], [-6.04, 3.49, 19.06], [-4.03, 4.65, 20.33], [-6.04, 3.49, 23.45], [-6.04, 5.81, 24.72], [-6.04, 5.81, 27.51], [-6.04, 3.49, 28.78], [-4.03, 4.65, 31.9], [-6.04, 3.49, 33.14], [-6.03, 3.48, 35.93], [-4.02, 4.64, 37.24], [-12.07, 0.01, 6.56], [-12.07, 2.33, 7.83], [-12.08, 2.32, 10.62], [0.0, 0.0, 11.88], [-10.06, 1.16, 15.01], [0.0, 0.0, 16.27], [0.0, 0.0, 19.06], [-10.06, 1.16, 20.33], [0.0, 0.0, 23.45], [-12.08, 2.32, 24.72], [-12.08, 2.32, 27.51], [0.0, 0.0, 28.78], [-10.06, 1.16, 31.9], [-0.0, 6.97, 33.16], [-12.07, 6.95, 35.99], [-10.06, 1.14, 37.28], [-2.01, 3.49, 6.56], [-2.01, 5.82, 7.83], [-2.01, 5.81, 10.62], [-2.01, 3.49, 11.88], [0.0, 4.65, 15.01], [-2.01, 3.49, 16.27], [-2.01, 3.49, 19.06], [0.0, 4.65, 20.33], [-2.01, 3.49, 23.45], [-2.01, 5.81, 24.72], [-2.01, 5.81, 27.51], [-2.01, 3.49, 28.78], [0.0, 4.65, 31.9], [-2.01, 3.49, 33.16], [-1.99, 3.46, 35.97], [-12.08, 4.63, 37.32], [-0.04, 6.1, 51.04], [-0.04, 2.11, 50.75], [-0.05, 4.3, 48.57], [-0.05, 0.47, 48.15], [-0.05, 2.63, 45.93], [-0.05, 5.72, 45.37], [-0.05, 0.94, 43.19], [-0.05, 4.07, 42.72], [-0.06, 6.25, 40.56], [-0.06, 2.26, 40.22], [-6.08, 6.1, 51.04], [-6.08, 2.11, 50.75], [-6.09, 4.3, 48.57], [-6.09, 0.47, 48.15], [-6.09, 2.63, 45.93], [-6.09, 5.72, 45.37], [-6.09, 0.92, 43.2], [-6.09, 4.07, 42.77], [-6.09, 6.23, 40.6], [-6.09, 2.24, 40.27], [-3.06, 2.62, 51.04], [-3.06, 5.59, 50.75], [-3.07, 0.81, 48.57], [-3.07, 3.96, 48.15], [-3.07, 6.12, 45.93], [-3.07, 2.24, 45.37], [-3.07, 4.41, 43.2], [-3.06, 0.58, 42.75], [-3.08, 2.75, 40.59], [-3.08, 5.73, 40.25], [-9.1, 2.62, 51.04], [-9.1, 5.59, 50.75], [-9.11, 0.81, 48.57], [-9.11, 3.96, 48.15], [-9.11, 6.12, 45.93], [-9.11, 2.24, 45.37], [-9.12, 4.42, 43.2], [-9.12, 0.58, 42.75], [-9.11, 2.75, 40.58], [-9.1, 5.73, 40.25]], "relaxed_positions_A": [[-8.05, 0.01, 6.56], [-8.05, 2.33, 7.83], [-8.05, 2.32, 10.62], [-8.05, 0.0, 11.88], [-6.04, 1.16, 15.01], [-8.05, 0.0, 16.27], [-8.05, 0.0, 19.06], [-6.04, 1.16, 20.33], [-8.05, 0.0, 23.45], [-8.05, 2.32, 24.72], [-8.05, 2.32, 27.51], [-8.05, 0.0, 28.78], [-6.04, 1.16, 31.9], [-8.05, 0.0, 33.15], [-8.07, 6.94, 35.94], [-6.04, 1.14, 37.19], [-10.06, 3.49, 6.56], [-10.06, 5.82, 7.83], [-10.06, 5.81, 10.62], [-10.06, 3.49, 11.88], [-8.05, 4.65, 15.01], [-10.06, 3.49, 16.27], [-10.06, 3.49, 19.06], [-8.05, 4.65, 20.33], [-10.06, 3.49, 23.45], [-10.06, 5.81, 24.72], [-10.06, 5.81, 27.51], [-10.06, 3.49, 28.78], [-8.05, 4.65, 31.9], [-10.07, 3.49, 33.17], [-10.07, 3.46, 35.96], [-8.05, 4.62, 37.21], [-4.02, 0.01, 6.56], [-4.02, 2.33, 7.83], [-4.03, 2.32, 10.62], [-4.03, 0.0, 11.88], [-2.01, 1.16, 15.01], [-4.03, 0.0, 16.27], [-4.03, 0.0, 19.06], [-2.01, 1.16, 20.33], [-4.03, 0.0, 23.45], [-4.03, 2.32, 24.72], [-4.03, 2.32, 27.51], [-4.03, 0.0, 28.78], [-2.01, 1.16, 31.9], [-4.02, 0.0, 33.15], [-4.01, 6.94, 35.93], [-2.02, 1.13, 37.24], [-6.03, 3.49, 6.56], [-6.03, 5.82, 7.83], [-6.04, 5.81, 10.62], [-6.04, 3.49, 11.88], [-4.03, 4.65, 15.01], [-6.04, 3.49, 16.27], [-6.04, 3.49, 19.06], [-4.03, 4.65, 20.33], [-6.04, 3.49, 23.45], [-6.04, 5.81, 24.72], [-6.04, 5.81, 27.51], [-6.04, 3.49, 28.78], [-4.03, 4.65, 31.9], [-6.04, 3.49, 33.15], [-6.04, 3.46, 35.92], [-4.03, 4.62, 37.21], [-12.07, 0.01, 6.56], [-12.07, 2.33, 7.83], [-12.08, 2.32, 10.62], [0.0, 0.0, 11.88], [-10.06, 1.16, 15.01], [0.0, 0.0, 16.27], [0.0, 0.0, 19.06], [-10.06, 1.16, 20.33], [0.0, 0.0, 23.45], [-12.08, 2.32, 24.72], [-12.08, 2.32, 27.51], [0.0, 0.0, 28.78], [-10.06, 1.16, 31.9], [0.0, 6.97, 33.17], [-12.08, 6.94, 35.96], [-10.06, 1.13, 37.24], [-2.01, 3.49, 6.56], [-2.01, 5.82, 7.83], [-2.01, 5.81, 10.62], [-2.01, 3.49, 11.88], [0.0, 4.65, 15.01], [-2.01, 3.49, 16.27], [-2.01, 3.49, 19.06], [0.0, 4.65, 20.33], [-2.01, 3.49, 23.45], [-2.01, 5.81, 24.72], [-2.01, 5.81, 27.51], [-2.01, 3.49, 28.78], [0.0, 4.65, 31.9], [-2.01, 3.49, 33.16], [-2.0, 3.46, 35.95], [-12.08, 4.62, 37.25], [-0.05, 6.19, 51.22], [-0.05, 2.19, 50.93], [-0.06, 4.38, 48.75], [-0.06, 0.56, 48.33], [-0.06, 2.72, 46.11], [-0.06, 5.81, 45.55], [-0.06, 0.99, 43.25], [-0.06, 4.15, 42.87], [-0.06, 6.27, 40.57], [-0.06, 2.29, 40.32], [-6.09, 6.19, 51.22], [-6.09, 2.19, 50.93], [-6.09, 4.38, 48.75], [-6.1, 0.56, 48.33], [-6.1, 2.72, 46.11], [-6.09, 5.81, 45.55], [-6.1, 0.98, 43.27], [-6.1, 4.16, 42.9], [-6.1, 6.25, 40.58], [-6.1, 2.28, 40.36], [-3.07, 2.7, 51.22], [-3.07, 5.68, 50.93], [-3.08, 0.9, 48.75], [-3.08, 4.05, 48.33], [-3.08, 6.2, 46.11], [-3.08, 2.32, 45.55], [-3.08, 4.47, 43.27], [-3.08, 0.67, 42.88], [-3.08, 2.77, 40.58], [-3.08, 5.77, 40.35], [-9.11, 2.7, 51.22], [-9.11, 5.68, 50.93], [-9.11, 0.9, 48.75], [-9.12, 4.05, 48.33], [-9.12, 6.2, 46.11], [-9.11, 2.32, 45.55], [-9.12, 4.47, 43.27], [-9.12, 0.67, 42.88], [-9.13, 2.77, 40.58], [-9.12, 5.77, 40.35]], "largest_force_eV_per_A": 0.062}, "notes_on_the_results": {"warnings": ["The Fermi level has reached r²SCAN's own conduction band, whose carriers hold it back, so the barriers are less sure. The edges are read just behind the relaxed atoms.", "A negative barrier's size isn't reliable, since the edges were corrected after the charge had settled, and the k-mesh misses the band's extremum. It means that there is little or no barrier, and that the other is about the gap."]}, "run_times": ["structure search with the learned potential PET-MAD and D3 (136 atoms): 111 s on 16 vCPUs (Intel Xeon).", "r²SCAN+rVV10 potentials and edges of a bulk crystal in our DFT code (8 atoms): 7 s on 16 vCPUs (AMD EPYC).", "HSE06 band edges of a bulk crystal in our DFT code (8 atoms): 10 s on 16 vCPUs (AMD EPYC).", "r²SCAN+rVV10 relaxation of a slab in our DFT code, 3 runs (40 to 136 atoms): 65 to 444 s each on 16 vCPUs (AMD EPYC).", "r²SCAN+rVV10 single point of a slab in our DFT code (136 atoms): 304 s on 60 vCPUs (Intel Xeon).", "r²SCAN+rVV10 single point of a slab in our DFT code, 2 runs (40 to 96 atoms): 58 to 335 s each on 16 vCPUs (AMD EPYC)."]}